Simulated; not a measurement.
{"formula": "AgCo5S8", "space_group": "F-43m", "property": "orbital make-up of the electronic states", "method": {"name": "r²SCAN, with Löwdin's projections of the states", "program": "our DFT code", "known_error": "In our tests on 61 crystals, our DFT code and VASP agreed within 0.05 eV on a centre and 1 point on a share nine times in ten, but another choice of orbitals often changes a share by 10 to 60% of itself, and typically moves a centre by 0.1 eV, or by 0.3 for an early metal's d and 0.7 for a metal's p."}, "notes": ["Our DFT code projects the states on free atoms' orbitals, made orthogonal by Löwdin's method, and our own script averages over energy, so counts and shares are approximate.", "A shell's centre is the mean energy of the middle 80% of its filled states, over all its element's atoms, and its marks are the means around their 10% and 90% points. Its count includes its share of the bonds, so a formally empty shell has one too.", "Energies are from the Fermi level, and states are counted down to −12 eV, or −17 for S 3p. A shell may have gaps between its marks, so its centre is a mean and needn't be a level. Weight in a distant band can pull a mark far out, and the centre too.", "Densities of states are of both spins, and are converged to about 5%, except beside narrow peaks and in dips. Those at the Fermi level are averaged over about 0.1 eV, so beside a steep edge they take in its tail.", "The rest of the states lies in shells that aren't named, such as most elements' outer s, or in no orbital, as between the atoms. Most metals' empty p shells aren't projected on, so their neighbours' counts and shares take in part of that weight.", "The remaining notes are on the crystal's structure and ground state.", "Without a U, r²SCAN can turn an insulating sulfide or selenide with moments into a metal, as r²SCAN did GaV₄S₈ in our tests, though most such metals had no gap in HSE06 either.", "r²SCAN can give a metal moments that are too large, or that the real one lacks, and can choose the wrong order."], "caution": "The crystal's structure or ground state is in some doubt; see the notes after the results.", "structure": {"cell": {"a": 9.583}, "sites": [["Ag", "4a", 0, 0, 0], ["Co", "4c", 0.25, 0.25, 0.25], ["Co", "16e", 0.6262, 0.6262, 0.6262], ["S", "16e", 0.3865, 0.3865, 0.3865], ["S", "16e", 0.8566, 0.8566, 0.8566]], "relaxed_in": "r²SCAN", "starting_structure": "a guess, made by putting other elements into a known structure and scaling its cell"}, "values": {"filled_shells": {"Ag 4d": {"electrons_per_atom": 9.6, "centre_eV": -4.37, "lower_mark_eV": -6.0, "upper_mark_eV": -2.2}, "Co 3d": {"electrons_per_atom": 7.6, "centre_eV": -1.93, "lower_mark_eV": -4.4, "upper_mark_eV": -0.6}, "S 3p": {"electrons_per_atom": 4.6, "centre_eV": -3.94, "lower_mark_eV": -6.3, "upper_mark_eV": -1.1}}, "states_at_the_fermi_level_per_eV_per_atom": 0.32, "mean_states_per_eV_per_atom_in_ranges_from_the_fermi_level": {"−1.5 to 0 eV": 1.23, "−0.3 to 0 eV": 0.55, "0 to 0.3 eV": 0.21, "0 to 1.5 eV": 0.27}, "shares_at_the_fermi_level_percent": {"S 3p": 53, "Co 3d": 40, "Ag 4d": 4, "the rest": 3}, "states_at_the_fermi_level_per_eV_per_atom_of_its_element": {"Ag 4d": 0.17, "Co 3d": 0.35, "S 3p": 0.29}}, "ground_state": {"method": "r²SCAN", "program": "our DFT code", "energy_above_hull_meV_per_atom": 20, "magnetic_order": "ferromagnetic"}, "notes_on_the_results": {"notes": ["Within 1.5 eV of the Fermi level the density of states, per eV and atom and averaged over about 0.1 eV, is highest (3.00) at −1.15 eV. It stays above half of that from −1.33 to −1.02 eV. Within 1.5 eV of the Fermi level it is lowest (0.021) at +0.45 eV.", "The remaining notes are on the crystal's structure and ground state.", "The Co ions lie on a symmetry axis and, by a rough count from the net moment, may have their d level partly filled. Uniform strains that split it led to no clearly lower state, but no run started from a Jahn–Teller distortion that alternates from ion to ion. So r²SCAN could have missed a gap that needs such a distortion, or an order of the orbitals or charges."]}, "run_times": {"this_property": ["Our DFT code, r²SCAN single point with density of states (14 atoms, 7×7×7 k-mesh, 12×12×12 k-mesh for the density of states, spin-polarised): 53 s on 16 vCPUs (AMD EPYC)."]}}